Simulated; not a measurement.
{"material": "amorphous Si₁₇Se₆₈.₁Te₁₄.₉", "family": "chalcogenide glasses", "design": {"Ge": 0, "As": 0, "Sb": 0, "Si": 17, "Ga": 0, "chalcogens": {"Se": 82, "Te": 18}}, "nominal_atomic_percent": {"Si": 17, "Se": 68.06, "Te": 14.94}, "method": "One small cell of this glass, which a learned potential quenched from the melt. r²SCAN-D3 in the DFT code relaxed the atoms without spin, in a cell whose volume the potential had set, and HSE06 was run on the result. A gap lies between a cell's highest filled and lowest empty levels at Γ. The gap without tail states leaves about four orbitals per hundred atoms out of each band. The formation energy is from the elements' crystals, with no correction. The quench is many orders of magnitude faster than any real melt's, and the glass has no hydrogen or pores, so a deposited film may be denser or lighter. This composition may crystallise or unmix when it is really melted. In tests r²SCAN-D3 lowered the potential's resting cells by 20 to 75 meV/atom, so the potential's structures are approximate.", "check_against_measurements": "None of these values has been checked against measurements.", "atoms_in_the_cell": {"Se": 54, "Si": 13, "Te": 12}, "shows_crystalline_order": false, "formation_energy_ev_per_atom": -0.162, "r2scan_gap_ev": 1.068, "r2scan_gap_without_tail_states_ev": 1.612, "hse06_gap_ev": 1.641, "hse06_gap_without_tail_states_ev": 2.189, "relaxation": {"converged": true, "steps": 48, "energy_change_ev": -3.287, "largest_force_left_ev_per_angstrom": 0.045}, "structure_from_the_learned_potential": {"cubic_cell_side_angstrom": 13.764, "positions_angstrom": {"Se": [[2.395, 7.715, 2.16], [4.346, 2.02, 1.101], [4.165, 12.425, 13.131], [12.165, 13.581, 2.778], [12.583, 6.311, 0.711], [3.869, 10.541, 4.239], [4.951, 3.578, 4.102], [2.443, 3.5, 9.07], [1.466, 10.89, 6.962], [11.322, 8.303, 8.88], [3.713, 10.359, 6.579], [8.428, 9.424, 4.703], [12.505, 11.586, 10.102], [10.972, 9.731, 1.836], [2.325, 10.457, 10.829], [12.101, 1.589, 10.736], [5.695, 5.09, 13.044], [7.248, 10.708, 11.427], [7.12, 3.989, 3.303], [8.247, 10.603, 13.535], [11.902, 6.425, 7.556], [2.119, 4.577, 13.087], [1.892, 0.805, 3.975], [13.293, 2.473, 0.297], [12.711, 5.532, 11.101], [0.546, 12.892, 13.135], [5.207, 11.909, 1.431], [10.602, 13.277, 13.222], [9.474, 5.097, 12.932], [12.741, 3.323, 4.014], [11.039, 8.85, 12.249], [10.162, 3.005, 8.413], [9.713, 11.266, 7.793], [5.177, 8.482, 9.449], [4.342, 1.988, 11.355], [10.843, 6.725, 4.077], [11.842, 10.189, 5.419], [7.336, 0.511, 13.072], [8.486, 12.832, 2.612], [5.668, 8.93, 11.713], [7.275, 8.873, 8.511], [9.141, 13.222, 9.008], [12.439, 0.236, 7.187], [8.831, 6.803, 0.671], [9.182, 1.029, 5.609], [9.929, 2.388, 1.806], [6.037, 6.531, 5.919], [1.457, 0.045, 9.619], [4.193, 8.274, 3.616], [3.925, 4.779, 7.76], [9.031, 6.019, 10.799], [0.348, 3.748, 8.0], [8.833, 11.634, 5.648], [1.464, 7.302, 9.13]], "Si": [[13.555, 5.749, 8.977], [5.064, 0.745, 13.113], [11.057, 7.095, 10.795], [10.88, 7.836, 0.531], [4.104, 3.443, 13.101], [12.955, 13.722, 9.382], [12.146, 2.039, 2.235], [12.58, 0.641, 12.805], [7.298, 12.469, 0.702], [10.279, 0.868, 7.611], [10.545, 8.974, 3.956], [0.779, 12.116, 10.994], [10.226, 0.136, 1.623]], "Te": [[1.527, 3.311, 3.671], [7.462, 6.53, 3.792], [2.454, 6.708, 6.839], [3.663, 6.607, 12.45], [8.894, 3.559, 6.231], [13.261, 6.913, 3.132], [1.071, 8.758, 12.26], [7.906, 6.508, 7.661], [5.36, 1.676, 5.782], [1.543, 9.845, 1.004], [2.861, 0.735, 6.316], [0.371, 9.061, 5.455]]}}, "structure_relaxed_by_dft": {"cubic_cell_side_angstrom": 13.764, "positions_angstrom": {"Se": [[2.96, 8.083, 2.362], [4.029, 1.925, 0.361], [4.512, 12.81, 11.798], [11.772, 13.266, 3.195], [12.873, 6.202, 1.018], [4.841, 11.116, 3.58], [6.009, 2.018, 3.276], [1.125, 3.742, 9.159], [2.234, 11.444, 6.216], [10.188, 8.395, 9.444], [4.369, 10.642, 5.877], [9.019, 8.971, 5.116], [12.508, 11.634, 10.236], [11.487, 9.598, 2.292], [2.356, 10.217, 10.783], [12.471, 1.58, 11.133], [5.73, 5.291, 13.642], [7.893, 10.515, 10.965], [7.501, 3.85, 3.681], [8.311, 10.734, 13.236], [10.383, 6.572, 7.936], [2.325, 4.959, 12.724], [2.054, 0.92, 4.334], [13.583, 1.916, 0.827], [12.225, 5.569, 10.989], [0.854, 12.709, 13.139], [4.909, 12.177, 0.282], [10.873, 12.888, 13.346], [9.43, 5.059, 13.695], [12.671, 3.008, 4.286], [11.108, 8.754, 12.743], [9.636, 2.936, 8.857], [9.96, 11.379, 7.564], [5.12, 9.178, 9.063], [4.994, 2.791, 10.865], [11.697, 6.632, 4.774], [12.458, 10.269, 5.738], [7.507, 0.805, 12.794], [8.175, 12.572, 2.222], [6.163, 8.829, 11.087], [6.728, 8.241, 7.582], [9.035, 13.192, 8.704], [12.485, 0.608, 7.493], [9.202, 6.704, 1.605], [9.672, 1.463, 5.529], [9.955, 2.113, 1.753], [4.743, 5.234, 6.127], [1.598, 13.562, 9.553], [5.12, 9.042, 2.571], [2.906, 5.4, 8.916], [8.548, 6.119, 11.789], [13.275, 4.344, 7.608], [8.889, 11.295, 5.414], [0.091, 7.988, 8.675]], "Si": [[12.477, 6.139, 8.775], [5.258, 1.117, 12.379], [10.542, 7.089, 11.283], [11.156, 7.738, 1.02], [4.267, 3.787, 12.85], [13.079, 0.004, 9.582], [12.064, 1.688, 2.526], [12.799, 0.369, 13.074], [7.177, 12.599, 0.135], [10.249, 1.106, 7.703], [11.223, 8.861, 4.45], [0.887, 11.936, 10.988], [10.146, 13.594, 1.63]], "Te": [[1.376, 3.325, 3.773], [5.991, 5.897, 4.032], [1.962, 7.022, 7.218], [3.911, 6.994, 12.664], [8.442, 3.573, 6.533], [0.033, 6.667, 3.368], [1.149, 8.583, 12.321], [6.456, 5.779, 7.989], [5.873, 0.527, 5.291], [1.507, 9.718, 1.088], [3.482, 1.249, 6.401], [1.017, 9.556, 4.807]]}}, "run_times": ["a learned potential's quench at 0.5 K/ps in LAMMPS, 4 melts to a run, 4 runs (400 to 401 atoms): 5,250 to 6,535 s each on 4 vCPUs (AMD EPYC).", "a learned potential's quench of 6 small cells in LAMMPS (81 atoms): 289 s on 4 vCPUs (AMD EPYC).", "r²SCAN-D3 relaxation, 6 runs (79 to 81 atoms): 166 to 1,282 s each on 16 vCPUs (AMD EPYC, Intel Xeon).", "r²SCAN-D3 single point, 6 runs (79 to 81 atoms): 9 to 15 s each on 16 vCPUs (AMD EPYC).", "HSE06 single point, 6 runs (79 to 81 atoms): 33 to 86 s each on 16 vCPUs (AMD EPYC, Intel Xeon)."]}